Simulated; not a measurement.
{"formula": "K3Sr2BiO6", "space_group": "C2/m", "property": "band gap", "method": {"name": "HSE06, without phonons or spin–orbit coupling, but for the values that name the coupling", "program": "dft", "known_error": "In our tests on 150 semiconductors to which it gave 1 to 4 eV, HSE06 missed the measured gap by 0.3 eV on average, and was up to about 1 eV too narrow in ionic ones."}, "notes": ["HSE06's band edges were sought on its k-mesh, at points where the ground state's bands lie at or near their edges, and where its own levels pointed to a narrower gap. So a place that symmetry doesn't fix is usually taken from those bands, and is only rough.", "The change that spin–orbit coupling makes to the gap is from HSE06 made self-consistent with it.", "Coordinates of k are in the reciprocal axes of the conventional cell."], "structure": {"cell": {"a": 6.218, "b": 10.76, "c": 6.535, "beta": 108.7}, "sites": [["K", "2a", 0, 0, 0], ["K", "4g", 0, 0.3344, 0], ["Sr", "4h", 0, 0.1668, 0.5], ["Bi", "2d", 0, 0.5, 0.5], ["O", "4i", 0.2765, 0, 0.6941], ["O", "8j", 0.2102, 0.3553, 0.696]], "relaxed_in": "r²SCAN", "starting_structure": "a guess, made by putting other elements into another crystal's structure, and relaxing or resizing it with learned potentials"}, "values": {"band_gap_eV": 3.1, "gap_type": "indirect, but nearly direct", "valence_top_at": "near k = (0.11, 1, 0.25)", "conduction_bottom_at": "Γ", "least_direct_gap_eV": 3.12, "least_direct_gap_at": "Γ", "band_gap_with_spin_orbit_eV": 3.13, "least_direct_gap_with_spin_orbit_eV": 3.15}, "ground_state": {"method": "r²SCAN", "program": "dft", "energy_above_hull_meV_per_atom": 0, "band_gap_eV": 2.08, "band_gap_with_spin_orbit_eV": 2.1, "magnetic_order": "none"}, "run_times": {"this_property": ["HSE06 single point with band energies, 2 runs (12 atoms): 13 s (45 k-points, bands at 8 k-points) and 19 s (3×3×3 k-mesh, bands at 1 k-point) on 16 vCPUs.", "HSE06+SOC single point with band energies (12 atoms, 3×3×3 k-mesh, bands at 1 k-point): 75 s on 16 vCPUs (Intel Xeon).", "Together these used 29 vCPU-minutes."]}}